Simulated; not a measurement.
{"reaction": "SiHCl3 + AlH3 → SiH2Cl2 + AlH2Cl", "what": "Exchange of ligands in the gas: Cl on Si changes places with H on the Al of AlH3.", "about": "One reaction of two uncharged molecules in the gas. The first is a precursor for atomic layer or chemical vapour deposition, a fragment of one or the product of its earlier exchanges, and the other a co-reactant, etchant, by-product or radical that it may meet. Such reactions run where doses overlap, and are only analogues of those on a surface. The reaction was listed by rule, so the same pair may react faster in another way, and its molecules may never have been made. Each is taken as a monomer, though some, such as BH3 and many of Al's, dimerise. Formulas show which atoms are joined, and no multiple bonds.", "method": {"program": "PySCF 2.15.1, in Gaussian basis sets with density fitting. Elements beyond Kr have scalar-relativistic core potentials, and lighter ones no relativity.", "search": "The learned potential OrbMol-v2 searched each molecule's shapes, conformers and spins. It sought the path from random guesses with the bonds half made, and by drawing the free molecules together, and followed each saddle down on both sides. Isomers of one complex are taken to interconvert freely.", "structures": "The lowest few forms of each molecule and the lowest path's saddles were relaxed in ωB97X-D3(BJ), in def2-TZVP with def2-SVP on C and H. So were that path's intermediates, and the reactants' complex and the deepest one where the potential binds them by over 34 kJ/mol, in one whole spin. That functional also gave the harmonic vibrations (by finite differences), the dipoles, the Mayer bond orders and the Hirshfeld charges, whose free atoms are spherical, spin-restricted Hartree–Fock ones.", "energies": "Single points on those structures in def2-TZVPD, with no counterpoise correction. ωB97M-V is the main method, and each molecule has the spin that is lowest in it. Open shells are unrestricted, and so is a singlet saddle, pair's complex or molecule with a partly filled d shell, where ωB97X-D3(BJ) finds that lower. Those states were tested for stability only in that functional, from which the others start. The d⁰ molecules of Cr, Ru and Os were tested too, unless a doubt says otherwise, but are taken as open shells only where all four functionals prefer that by 8 kJ/mol or more, since exact exchange favours it. Other singlet molecules are restricted and untested. r²SCAN has no exact exchange, and usually puts barriers too low. Spin–orbit coupling is left out, but for the levels of free O, OH and halogen atoms, which are from separate first-order PBE0 runs in our DFT code.", "CCSD(T)": "On restricted Hartree–Fock orbitals with a frozen core, in def2-TZVPP, plus MP2's change on going to def2-QZVPP. It isn't extrapolated to a complete basis. Transition metals' outer s and p shells, and the d shells of Ga to Br and In to I, are correlated in these valence bases with no counterpoise correction, which overbinds their saddles and complexes (by up to 26 kJ/mol, or 39%, in a few tests in MP2).", "thermal_terms": "Ideal gases at 1 bar, of rigid rotors with unscaled harmonic vibrations, each in one conformer. The entropy of modes under about 100 cm⁻¹ is damped by Grimme's formula. All the methods share these terms.", "rates": "Transition-state theory from the free reactants over each saddle, with Eckart's tunnelling. That is in series with their meeting, as hard spheres 5 Å across, and with the products' parting, by detailed balance with such a meeting (or for a single product, with its falling apart at kT/h). They're forward rates, in the limit of high pressure, with any complex in a steady state. An error of 10 kJ/mol changes one eightfold at 300 °C. The shared entropies' error can be tenfold too, and isn't in the spread."}, "known_errors": ["Against measurements on small molecules, ωB97M-V missed three of our five marks. Its reaction enthalpies are off by 7 kJ/mol on average (8%) in 27 cases with no transition metal, which passed, and by 20 (24%) in 14 with one, which missed. Its 16 rates of abstraction are off threefold on average, which passed. Its 12 other rates are off twentyfold, and their changes between like cases by 106%, which missed. The worst are its only two of transition metals: Ti(NMe2)4 with NH3 is ten million times too slow, for no known reason, and Fe(CO)4 with H2, which changes spin, 20,000 times too fast. Its 20 activation energies are off by 7 kJ/mol (42%), which missed. In that order CCSD(T), which lacks that Ti case, is off by 6%, 16%, elevenfold, eightfold and 21%. Four more cases have no calculated rate. Nearly all the rates are of silanes and germanes, and none is of Mo, W, Ru, Rh or Ir, nor of an exchange between centres, a silylation, an addition to an oxo or a transfer of O.", "In 47 random cases with a rate, most of them small, a separate search from other random starts gave one over ten times higher in 1 (2%), by 300,000 times, and over ten times lower in 2.", "DFT refines only the potential's lowest saddle for a stage, unless that fails. "], "molecules": {"SiHCl3": {"spin": "singlet", "reacting_bonds": ["Si–Cl 2.03 Å, order 1.22"], "charges_e": ["Si +0.35"], "dipole_D": 0.83, "symmetry_number": 3}, "AlH3": {"spin": "singlet", "reacting_bonds": ["Al–H 1.59 Å, order 0.95"], "charges_e": ["Al +0.49"], "dipole_D": 0.0, "symmetry_number": 6}, "SiH2Cl2": {"spin": "singlet", "reacting_bonds": ["Si–H 1.47 Å, order 0.94"], "charges_e": ["Si +0.35"], "dipole_D": 1.23, "symmetry_number": 2}, "AlH2Cl": {"spin": "singlet", "reacting_bonds": ["Al–Cl 2.10 Å, order 1.18"], "charges_e": ["Al +0.52"], "dipole_D": 1.3, "symmetry_number": 2}}, "reaction_enthalpy_at_298_K_kJ_mol": {"ωB97M-V": -68.3, "PW6B95-D3(BJ)": -69.9, "PBE0-D3(BJ)": -68.7, "r²SCAN-D4": -70.8, "CCSD(T)": -71.9, "range": "3.6 kJ/mol, 5% of their mean size", "signs": "agree"}, "of_which_zero_point_kJ_mol": 6.3, "reaction_entropy_at_298_K_J_mol_K": 18.6, "ωB97M-V_reaction_free_energy_at_1_bar_kJ_mol": {"100 °C": -75.2, "200 °C": -77.0, "300 °C": -78.7, "400 °C": -80.4}, "paths": [{"whole_spin": "singlet", "tries": 192, "path": "The lowest found. A lower one may exist.", "stages": [{"saddle_between": "the reactants' complex and the products' complex, by descents in DFT", "imaginary_mode_cm-1": "234i", "enthalpy_over_the_free_reactants_at_298_K_kJ_mol": {"ωB97M-V": 2.6, "PW6B95-D3(BJ)": -5.6, "PBE0-D3(BJ)": -7.6, "r²SCAN-D4": -5.2, "CCSD(T)": 6.8, "range": "14.4 kJ/mol, of values near zero", "signs": "differ"}, "of_which_zero_point_kJ_mol": 9.5, "entropy_at_298_K_J_mol_K": -146.5, "parting": ["Si–Cl 2.13 Å, order 0.93", "Al–H 1.61 Å, order 0.71"], "forming": ["Si–H 2.11 Å, order 0.22", "Al–Cl 2.42 Å, order 0.42"], "charge_on_the_first_reactants_atoms_e": 0.13, "structure_Å": "Cl 0.00 0.00 0.00; Si -1.72 -0.97 -0.44; H -2.48 -0.91 0.82; Cl -3.11 0.14 -1.61; Cl -1.68 -2.96 -0.84; Al -1.57 -0.20 -3.44; H -0.74 -1.00 -2.31; H -2.39 -1.11 -4.44; H -1.05 1.25 -3.77"}], "lowest_complexes_found": [{"what": "the products' complex", "enthalpy_over_the_free_reactants_at_298_K_kJ_mol": {"ωB97M-V": -101.8, "PW6B95-D3(BJ)": -105.9, "PBE0-D3(BJ)": -104.6, "r²SCAN-D4": -104.5, "range": "4.1 kJ/mol, 4% of their mean size", "signs": "agree"}, "entropy_at_298_K_J_mol_K": -125.4, "parting": ["Si–Cl 3.25 Å, order 0.09", "Al–H 3.26 Å, order 0.00"], "forming": ["Si–H 1.47 Å, order 0.95", "Al–Cl 2.14 Å, order 1.02"], "other_bonds_between_the_two": ["Cl–Al 2.50 Å, order 0.37"], "charge_on_the_first_reactants_atoms_e": 0.02}]}], "rates": {"°C": [100, 200, 300, 400], "log10_rate_constant_cm3_per_molecule_and_s": {"ωB97M-V": [-14.5, -14.3, -14.1, -14.0], "PW6B95-D3(BJ)": [-13.3, -13.4, -13.4, -13.3], "PBE0-D3(BJ)": [-13.1, -13.1, -13.2, -13.2], "r²SCAN-D4": [-13.4, -13.4, -13.4, -13.4], "CCSD(T)": [-15.1, -14.7, -14.5, -14.3], "range": [2.0, 1.6, 1.3, 1.1]}, "ωB97M-V_log10_chance_per_collision": [-5.1, -5.0, -4.8, -4.7], "ωB97M-V_limited_at_300_°C_by": "a saddle", "ωB97M-V_tunnelling_factor_at_the_highest_saddle": [1.0, 1.0, 1.0, 1.0]}, "doubts": ["Some of these results are doubtful; see the notes after them."], "notes_on_the_results": {"doubts": ["Its highest saddle lies below the free reactants in electronic energy, where transition-state theory overstates the rate. No barrier was sought on the way into the complex before it."]}, "run_times": ["search over shapes, conformers and spins, with the learned potential OrbMol-v2, 4 runs (4 to 5 atoms): 13 to 15 s each on 4 vCPUs (AMD EPYC, Intel Xeon).", "ωB97X-D3(BJ) relaxations and vibrations, and single points in four functionals, in PySCF (5 atoms): 83 s on 8 vCPUs (Intel Xeon).", "ωB97X-D3(BJ) relaxations and vibrations, and single points in four functionals, in PySCF, 3 runs (4 to 5 atoms): 15 to 66 s each on 4 vCPUs (AMD EPYC).", "search for a reaction's path, with the learned potential OrbMol-v2, 2 runs (9 atoms): 182 to 231 s each on 16 vCPUs (AMD EPYC, Intel Xeon).", "ωB97X-D3(BJ) saddle search and vibrations, and single points in four functionals, in PySCF (9 atoms): 1,059 s on 8 vCPUs (AMD EPYC).", "ωB97X-D3(BJ) relaxation of a complex, its vibrations, and single points in four functionals, in PySCF (9 atoms): 302 s on 8 vCPUs (AMD EPYC).", "CCSD(T) in a triple-zeta basis, and MP2 in that and a quadruple-zeta one, in PySCF (9 atoms): 321 s on 8 vCPUs (AMD EPYC).", "CCSD(T) in a triple-zeta basis, and MP2 in that and a quadruple-zeta one, in PySCF, 4 runs (4 to 5 atoms): 7 to 143 s each on 4 vCPUs (AMD EPYC)."]}